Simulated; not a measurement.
{"property": "nucleation of a metal on a surface: a small cluster, flat against heaped", "metal": "Au", "atoms": 3, "substrate": "bare TaC(100)", "series": ["Au clusters on bare TaC(100), by the number of atoms", "Clusters of 3 atoms on bare TaC(100), by the metal", "Clusters of 3 Au atoms, by the substrate"], "slab": "The slab was cut from the bulk crystal, with 4 atomic layers. The lowest 2 are held at the bulk's places. Its cell has 104 atoms. ", "method": "Plane-wave PAW DFT, with a dipole correction, a 3×3 k-mesh and 0.15 eV of Gaussian smearing, from which the energies are extrapolated to none. r²SCAN+rVV10 (cutoff 450 eV) chose the structures. RPBE (420 eV) and PBEsol (420 eV) relaxed those again wherever they give a value, with no wider search. All are on r²SCAN+rVV10's lattice. In the DFT code each final energy had a search for lower electronic states with collinear spins, which doesn't try every magnetic order. There is no spin–orbit, zero-point or thermal term, and no vibrations were calculated. The free atom is in each method's lowest state, which needn't be the real atom's.", "search": "The learned potentials PET-MAD-S v1.6.0 and PET-OMat-S v1.0.0 (with D3) and a third one relaxed 370 random, grown and altered starts, and any that split or came within 4.3 Å of its periodic image was dropped. r²SCAN+rVV10 at 450 eV on a 2×2 k-mesh shifted off Γ began to relax 18 of their low structures, and went on with 8, of which 4 had the full settings. A potential also chose some of the relaxations' steps, but every structure here ends on DFT's own forces (at most 0.06 eV/Å, or 0.08 in the other relaxed methods).", "definitions": "A cluster is heaped if an atom sits on top of others, or stands over 1.2 Å above one and clearly further from the slab, so an upright one counts. Any other is called flat, and can be tilted, puckered or even three-dimensional. Either may be a saddle. One under which a bond of the slab has parted counts apart, as reacted. Reactions, alloying and defects weren't searched for. But for their difference, the energies are of the lower of flat and heaped, and a positive binding is a gain.", "known_errors": "This method missed our own marks against measurements. In r²SCAN+rVV10, dimers' binding on metals had a median error of 47% (0.09 eV; always guessing the measured median gives 34%), too strong in 6 of 14, with the right sign in 10 of 11 changes over 0.1 eV. Lone atoms' binding, nearly all on metals, had a median error of 26% (0.53 eV; always guessing the measured median gives 15%), too strong in 21 of 26, with the right sign in 48 of 62 changes over 0.1 eV. Whether the flat cluster of six is the lower gave the observed wetting in 50 of 59 pairs, and wrongly said 'wets' in 9 and 'does not wet' in 0, while guessing that metals alone are wetted gets 50. No nitride, silica or passivated face was among these. A search of twice the effort from another seed, on 25 random pairs of this sort, ended over 0.1 eV lower for 8 of 129 structures and as much higher for 1 (by at most 1.2 eV, or 11% of that one's binding against free atoms). It found 6 forms that the first hadn't, and missed 3. With a denser mesh (and a metal one layer thicker) or a wider sheet, the binding per atom of 12 clusters of four against free atoms moved by at most 0.09 eV (2%). Heaped less flat moved by at most 0.11 eV (10% of its mean size), but for one case whose new search missed the lowest heap, by 2.0 eV.", "energies_eV": {"heaped less flat, for the whole cluster (positive if flat is lower)": {"r²SCAN+rVV10": 0.42, "RPBE": 0.23, "PBEsol": 0.3}, "binding per atom, against lone adatoms": {"r²SCAN+rVV10": 0.18, "RPBE": 0.04, "PBEsol": 0.24}, "binding of the last atom, against a lone adatom": {"r²SCAN+rVV10": 0.34, "RPBE": 0.03, "PBEsol": 0.52}, "energy per atom over the bulk metal": {"r²SCAN+rVV10": 0.72, "RPBE": 0.35, "PBEsol": 0.67}, "binding per atom, against free atoms": {"r²SCAN+rVV10": 3.1, "RPBE": 2.11, "PBEsol": 3.06}}, "agreement_on_the_sign": {"heaped less flat, for the whole cluster (positive if flat is lower)": "all 3 methods agree", "binding per atom, against lone adatoms": "too close to tell, as a value is within 0.04 eV of zero"}, "structures_in_r²SCAN+rVV10": {"surface_cell_ang": [[11.35, 0.0], [0.0, 11.35]], "flat": {"shape": "a line", "raised_atoms": 0, "distances_between_neighbours_ang": [2.61, 2.64], "each_atom's_nearest_in_the_slab_ang": ["C 2.23", "Ta 2.89, C 3.13, C 3.17", "C 2.68, Ta 2.75, Ta 2.93, C 2.98"], "heights_over_the_clean_slab's_highest_atom_but_H_ang": [2.05, 2.6, 2.24], "largest_move_of_a_slab_atom_but_H_ang": 0.12, "bader_charge_e": -0.92, "atoms'_Hirshfeld_moments_muB": [0.0, 0.0, 0.0], "moment_of_the_cell_muB": 0.0, "work_function_eV": 4.21, "binding_within_the_cluster_lifted_off_and_frozen_eV": 3.83, "binding_of_that_frozen_cluster_to_the_slab_eV": 5.46, "distance_to_its_periodic_image_ang": 6.9, "atoms_from_its_middle_ang": ["Au -0.95 2.39 -0.25", "Au -0.08 -0.01 0.30", "Au 1.03 -2.37 -0.06"], "nearest_slab_atoms_ang": ["C -1.45 2.92 -2.35", "C 2.11 -3.28 -2.34", "Ta 1.66 -1.04 -2.39", "Ta -0.99 0.63 -2.37", "Ta -0.11 -3.68 -2.42", "Ta 0.80 3.32 -2.44", "C -0.58 -1.49 -2.40", "C 1.23 1.12 -2.35"]}, "heaped": {"shape": "planar", "raised_atoms": 1, "distances_between_neighbours_ang": [2.6, 2.6, 3.29], "each_atom's_nearest_in_the_slab_ang": ["C 4.38", "C 2.20", "C 2.19"], "heights_over_the_clean_slab's_highest_atom_but_H_ang": [4.05, 2.04, 2.03], "largest_move_of_a_slab_atom_but_H_ang": 0.09, "bader_charge_e": -0.8, "atoms'_Hirshfeld_moments_muB": [0.0, 0.0, 0.0], "moment_of_the_cell_muB": 0.0, "work_function_eV": 4.26, "binding_within_the_cluster_lifted_off_and_frozen_eV": 3.84, "binding_of_that_frozen_cluster_to_the_slab_eV": 5.03, "distance_to_its_periodic_image_ang": 8.1, "atoms_from_its_middle_ang": ["Au 0.01 0.01 1.34", "Au -1.62 0.30 -0.67", "Au 1.61 -0.31 -0.67"], "nearest_slab_atoms_ang": ["C 1.29 -0.92 -2.75", "C -1.27 0.93 -2.75", "Ta -3.51 0.44 -2.80", "Ta -0.87 -1.37 -2.86", "Ta 0.89 1.38 -2.86", "Ta 3.53 -0.42 -2.80", "C -3.07 -1.76 -2.74", "C 3.09 1.77 -2.73"]}}, "lone_adatom": {"binding_against_the_free_atom_eV": {"r²SCAN+rVV10": 2.91, "RPBE": 2.07, "PBEsol": 2.82}, "in_r²SCAN+rVV10": {"each_atom's_nearest_in_the_slab_ang": ["Ta 2.80, Ta 2.81, C 2.84, C 2.84"], "heights_over_the_clean_slab's_highest_atom_but_H_ang": [2.23], "largest_move_of_a_slab_atom_but_H_ang": 0.11, "bader_charge_e": -0.53, "atoms'_Hirshfeld_moments_muB": [0.0], "moment_of_the_cell_muB": 0.0, "work_function_eV": 3.93}}, "free_atom's_unpaired_electrons": {"r²SCAN+rVV10": 1.0, "RPBE": 1.0, "PBEsol": 1.0}, "bulk_metal_cohesive_energy_eV": {"r²SCAN+rVV10": 3.82, "RPBE": 2.46, "PBEsol": 3.73}, "clean_slab_in_r²SCAN+rVV10": {"work_function_eV": 3.57}, "other_runs": "Those of the lone adatom, the clean slab and the other references are in this pair's record of two atoms, and each smaller cluster's in its own.", "run_times": ["relaxations with a learned potential, and not DFT, 4 runs (107 atoms): 1 to 12 s each on one shared H100.", "search for a cluster's structures on the learned potential PET-MAD-S v1.6.0 (107 atoms): 228 s on 8 vCPUs (Intel Xeon).", "search for a cluster's structures on the learned potential PET-OMat-S v1.0.0 (107 atoms): 477 s on 8 vCPUs (AMD EPYC).", "r²SCAN+rVV10 points of a first look at a cluster, in the DFT code, 7 runs (107 atoms): 181 to 386 s each on 8 vCPUs (AMD EPYC 9755, Intel Xeon).", "r²SCAN+rVV10 points of a first look at a cluster (first steps chosen on PET-MAD-S v1.6.0, corrected to them), in the DFT code, 8 runs (107 atoms): 246 to 371 s each on 8 vCPUs (AMD EPYC 9755, Intel Xeon).", "r²SCAN+rVV10 points of a first look at a cluster (first steps chosen on PET-OMat-S v1.0.0, corrected to them), in the DFT code, 3 runs (107 atoms): 318 to 378 s each on 8 vCPUs (AMD EPYC 9755).", "r²SCAN+rVV10 points that relax a cluster (first steps chosen on PET-MAD-S v1.6.0, corrected to them), in the DFT code, 5 runs (107 atoms): 356 to 759 s each on 8 vCPUs (AMD EPYC 9755, Intel Xeon).", "r²SCAN+rVV10 points that relax a cluster, with the search for lower states (first steps chosen on PET-MAD-S v1.6.0, corrected to them), in the DFT code, 4 runs (107 atoms): 908 to 2,363 s each on 32 vCPUs (AMD EPYC 9755, Intel Xeon).", "RPBE points that relax a cluster, with the search for lower states (first steps chosen on PET-MAD-S v1.6.0, corrected to them), in the DFT code, 2 runs (107 atoms): 972 to 1,401 s each on 32 vCPUs (AMD EPYC 9755, Intel Xeon).", "PBEsol points that relax a cluster, with the search for lower states (first steps chosen on PET-MAD-S v1.6.0, corrected to them), in the DFT code, 2 runs (107 atoms): 482 to 674 s each on 32 vCPUs (AMD EPYC 9755, Intel Xeon).", "r²SCAN+rVV10 single points of a cluster lifted off its slab, with the search for lower states, in the DFT code, 2 runs (3 atoms): 75 to 121 s each on 8 vCPUs (Intel Xeon)."]}